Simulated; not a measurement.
{"series": "Core-level shifts of the host's atoms around a guest on a site of Ga next to an interstitial Li in zinc-blende GaAs", "what_changes": "the guest and the charge, and with them at times the shape or the kind of site", "about": "These values are gathered from the members' own records, and the series may have further members that aren't given here. A pair of members is compared in the methods that have both. The methods disagree on it if two put it in opposite orders, each by more than any stated margin, and it's otherwise too close to tell if one is within that margin. Signs are counted likewise. A percentage is null where the mean size is within the margin. Agreement between methods doesn't show that they're right.", "quantities": [{"quantity": "the As 3d shift of any As that is bonded to H, or else of the defect's own As, or else of the one whose bonds it changes most, or if our count of bonds finds none, of the one within 5.5 Å that has the largest initial-state shift, against its own site in the perfect crystal (or, if it's on none, the mean of the sites), in eV", "methods_and_checks": ["Each is a ΔSCF shift in VASP, with a whole core hole, on r²SCAN's structure in a cell of 216 sites, and is positive for a higher binding energy. A small v is a vacancy. This method missed its lab check: r²SCAN's shifts of hosts' atoms were a mean 56% off those measured for the same bonds at surfaces, at interfaces and in films, mostly too large at charged defects and too small at neutral ones, and its shifts of guests were 89% off. That of Si–H in silicon had the wrong sign, and no metal's line was checked. This PAW file for As freezes the shallow 3d shell that holds the hole, which can put its shifts off, above all beside O or F. With one k-point, atoms that should be alike beside a deep defect in silicon can differ in their places and shifts, and the most shifted of them is the one given. This host's narrow gap probably gives it the same error."], "members": [{"member": "Be_Ga–Li_i(0)", "note": "The As is on or near a site of its own, 2.3 Å from the nearest part of the defect, and has 1 Be at 2.35 Å, 3 Ga at 2.46 to 2.49 Å and 1 Li at 2.68 Å.", "r²SCAN": -0.09, "HSE06": -0.09, "PBEsol": -0.08}, {"member": "Cu_Ga–Li_i(-1)", "note": "The As is on or near a site of its own, 2.4 Å from the nearest part of the defect, and has 1 Cu at 2.42 Å, 3 Ga at 2.43 to 2.46 Å and 1 Li at 2.69 Å.", "r²SCAN": -0.55, "HSE06": -0.57, "PBEsol": -0.49}, {"member": "Mg_Ga–Li_i(0)", "note": "The As is on or near a site of its own, 2.5 Å from the nearest part of the defect, and has 3 Ga at 2.45 to 2.46 Å, 1 Li at 2.48 Å and 1 Mg at 2.60 Å.", "r²SCAN": -0.25, "HSE06": -0.26, "PBEsol": -0.24}, {"member": "Zn_Ga–Li_i(0)", "note": "The As is on or near a site of its own, 2.5 Å from the nearest part of the defect, and has 3 Ga at 2.45 to 2.47 Å, 1 Li at 2.46 Å and 1 Zn at 2.50 Å.", "r²SCAN": -0.14, "HSE06": -0.14, "PBEsol": -0.12}], "agreement": {"margin": 0.1, "all methods": {"on_each_member's_sign": {"agree": 3, "disagree": 0, "too_close_to_tell": 1}, "on_each_pair's_order": {"agree": 5, "disagree": 0, "too_close_to_tell": 1}}, "HSE06 against r²SCAN": {"on_each_member's_sign": {"agree": 3, "disagree": 0, "too_close_to_tell": 1}, "on_each_pair's_order": {"agree": 5, "disagree": 0, "too_close_to_tell": 1}, "mean_difference": -0.0075, "mean_absolute_difference_as_percent_of_the_mean_size": 2.9, "mean_absolute_difference_in_changes_between_members_as_percent_of_their_mean_size": 4.7}, "PBEsol against r²SCAN": {"on_each_member's_sign": {"agree": 3, "disagree": 0, "too_close_to_tell": 1}, "on_each_pair's_order": {"agree": 5, "disagree": 0, "too_close_to_tell": 1}, "mean_difference": 0.025, "mean_absolute_difference_as_percent_of_the_mean_size": 9.7, "mean_absolute_difference_in_changes_between_members_as_percent_of_their_mean_size": 10.7}}}]}